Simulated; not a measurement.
{"formula": "Sr2Zn2Sb2O", "space_group": "P6_3/mmc", "property": "phonon spectrum", "method": {"name": "harmonic phonons by finite displacements in r²SCAN", "program": "The DFT code for the forces and phonopy 4.13 for the interpolation, with our own scripts for the force constants and sums", "known_error": "In our tests of r²SCAN on insulators without moments, the highest optical frequency at Γ, without any longitudinal shift, was typically 1.3% from the measured one (91 crystals) and the entropy at 298 K 1.2% (62), with nine in ten within about 6 and 4%, but one soft polar mode was 30% too low."}, "notes": ["The force constants are from frozen waves at 4 distinct wavevectors, on a superlattice that is at least 8 Å across.", "The LO–TO splitting is from Born charges and ε∞ found by perturbation theory with r²SCAN.", "On a superlattice under 10 Å across the displacements may be off by 5% or more, since it has few of the long waves on which they rest.", "The sums over the modes are given whether or not the crystal survives to each temperature, and leave out anharmonicity and thermal expansion.", "An instability between the calculated wavevectors could be missed, as could a weak one to a uniform strain.", "The Debye temperature is that of a Debye spectrum with the same mean frequency, and can lie far from the usual one, which rests on the sound waves.", "The dispersion's lines are in the reciprocal axes of the conventional cell, and run from Γ up to the wave that doubles the primitive cell. A point with * is interpolated, which is least sure for the lowest branches, and can make a real mode imaginary. At ζ = 0 the longitudinal modes have their shift for that direction. On a superlattice under 10 Å across, a low mode with * can be off by half or more, as one was in our test of HfVGe.", "The values leave out spin–orbit coupling.", "The remaining notes are on the crystal's structure and ground state.", "The gap of an oxide of Zn, Cd, In or tetravalent Sn in r²SCAN is often half the real one.", "With spin–orbit coupling a gap in r²SCAN is usually too narrow, so it needn't be nearer the real one than the gap without."], "values": {"has_imaginary_modes": false, "highest_frequency_cm-1": 560, "optical_frequencies_at_gamma_cm-1": [40, 40, 45, 45, 57, 71, 71, 73, 82, 82, 98, 98, 100, 100, 107, 107, 107, 116, 129, 135, 144, 146, 158, 180, 180, 180, 180, 181, 181, 181, 181, 187, 188, 249, 249, 249, 249, 497, 560], "frequencies_at_zone_boundary_cm-1": {"A": [22, 22, 22, 22, 33, 33, 60, 60, 60, 60, 90, 90, 90, 90, 92, 92, 105, 105, 105, 105, 131, 131, 144, 144, 158, 158, 180, 180, 180, 180, 181, 181, 181, 181, 187, 187, 249, 249, 249, 249, 560, 560], "M": [47, 57, 64, 66, 69, 80, 82, 82, 82, 84, 92, 93, 102, 104, 104, 105, 105, 110, 112, 117, 132, 135, 144, 149, 160, 164, 170, 174, 175, 176, 177, 179, 179, 183, 204, 204, 235, 235, 287, 291, 461, 464], "L": [51, 51, 66, 66, 74, 74, 79, 79, 85, 85, 97, 97, 99, 99, 103, 103, 108, 108, 115, 115, 133, 133, 146, 146, 162, 162, 172, 172, 175, 175, 178, 178, 181, 181, 204, 204, 235, 235, 289, 289, 463, 463]}, "dispersion_cm-1": {"(ζ, 0, 0)": {"ζ = 0": [0, 0, 0, 40, 40, 45, 45, 57, 71, 71, 73, 82, 83, 98, 98, 100, 100, 107, 107, 115, 116, 129, 135, 144, 146, 158, 179, 179, 179, 179, 181, 181, 181, 187, 188, 196, 249, 249, 249, 274, 497, 560], "ζ = 1/4*": [36, 47, 48, 57, 60, 60, 75, 76, 77, 87, 88, 91, 100, 103, 106, 106, 107, 109, 110, 111, 120, 122, 126, 127, 139, 141, 177, 178, 179, 180, 182, 188, 188, 192, 192, 193, 242, 243, 284, 286, 470, 474], "ζ = 1/2": [47, 57, 64, 66, 69, 80, 82, 82, 82, 84, 92, 93, 102, 104, 104, 105, 105, 110, 112, 117, 132, 135, 144, 149, 160, 164, 170, 174, 175, 176, 177, 179, 179, 183, 204, 204, 235, 235, 287, 291, 461, 464]}, "(ζ, ζ, 0)": {"ζ = 0": [0, 0, 0, 40, 40, 45, 45, 57, 71, 71, 73, 82, 83, 98, 98, 100, 100, 107, 107, 115, 116, 129, 135, 144, 146, 158, 179, 179, 179, 179, 181, 181, 181, 187, 188, 196, 249, 249, 249, 274, 497, 560], "ζ = 1/3*": [63, 63, 66, 67, 79, 79, 79, 89, 96, 96, 96, 96, 97, 106, 106, 113, 120, 120, 120, 122, 122, 128, 142, 142, 157, 157, 162, 162, 174, 174, 180, 183, 185, 189, 202, 202, 260, 263, 264, 264, 464, 464], "ζ = 1/2": [47, 57, 64, 66, 69, 80, 82, 82, 82, 84, 92, 93, 102, 104, 104, 105, 105, 110, 112, 117, 132, 135, 144, 149, 160, 164, 170, 174, 175, 176, 177, 179, 179, 183, 204, 204, 235, 235, 287, 291, 461, 464]}, "(0, 0, ζ)": {"ζ = 0": [0, 0, 0, 40, 40, 45, 45, 57, 71, 71, 73, 82, 82, 98, 98, 100, 100, 107, 107, 107, 124, 135, 144, 144, 158, 159, 179, 179, 179, 179, 181, 181, 181, 181, 187, 188, 249, 249, 249, 249, 560, 560], "ζ = 1/4*": [11, 11, 16, 32, 32, 48, 52, 52, 67, 67, 81, 85, 85, 95, 95, 102, 103, 103, 106, 106, 127, 134, 144, 144, 158, 159, 179, 179, 179, 179, 181, 181, 181, 181, 187, 188, 249, 249, 249, 249, 560, 560], "ζ = 1/2": [22, 22, 22, 22, 33, 33, 60, 60, 60, 60, 90, 90, 90, 90, 92, 92, 105, 105, 105, 105, 131, 131, 144, 144, 158, 158, 180, 180, 180, 180, 181, 181, 181, 181, 187, 187, 249, 249, 249, 249, 560, 560]}}, "density_of_states": {"bin_width_cm-1": 40, "percent_of_modes": [1, 17, 29, 14, 22, 3, 5, 3, 0, 0, 0, 4, 1, 0]}, "mean_frequency_cm-1": 152, "mean_frequency_by_element_cm-1": {"Sr": 107, "Zn": 150, "Sb": 114, "O": 318}, "debye_temperature_of_the_mean_frequency_K": 291, "widest_gap_cm-1": 170, "branch_groups": [{"branches": 36, "range_cm-1": [0, 204], "kinetic_energy_percent": {"Sb": 33, "Sr": 33, "Zn": 33}}, {"branches": 4, "range_cm-1": [235, 291], "kinetic_energy_percent": {"O": 93}}, {"branches": 2, "range_cm-1": [461, 560], "kinetic_energy_percent": {"O": 94}}], "zero_point_energy_meV_per_atom": 28.2, "vibrational_free_energy_meV_per_atom": {"50 K": 27, "100 K": 22, "200 K": 0, "298 K": -34, "600 K": -180, "1000 K": -433}, "vibrational_entropy_J_per_K_mol_atoms": {"50 K": 4.9, "100 K": 14.3, "200 K": 28.2, "298 K": 37.3, "600 K": 54.2, "1000 K": 66.9}, "isochoric_heat_capacity_J_per_K_mol_atoms": {"50 K": 9.4, "100 K": 17.3, "200 K": 22.2, "298 K": 23.6, "600 K": 24.6, "1000 K": 24.8}, "isochoric_specific_heat_at_298_K_J_per_g_K": 0.292, "mean_on_site_force_constant_N_per_m": {"Sr": 67, "Zn": 100, "Sb": 109, "O": 107}, "rms_displacement_along_one_axis_at_298_K_Å": {"Sr": 0.106, "Zn": 0.102, "Sb": 0.094, "O": 0.106}, "rms_displacement_along_one_axis_at_0_K_Å": {"Sr": 0.045, "Zn": 0.046, "Sb": 0.038, "O": 0.063}, "rms_displacement_by_axis_at_298_K_Å": {"Sr": {"c": 0.108, "perpendicular to c": 0.105}, "Zn": {"c": 0.097, "perpendicular to c": 0.104}, "Sb": {"c": 0.1, "perpendicular to c": 0.091}, "O": {"c": 0.088, "perpendicular to c": 0.113}}}, "structure": {"cell": {"a": 4.458, "c": 19.675}, "sites": [["Sr", "2a", 0, 0, 0], ["Sr", "2b", 0, 0, 0.25], ["Zn", "4f", "1/3", "2/3", 0.1478], ["Sb", "4f", "1/3", "2/3", 0.6098], ["O", "2c", "1/3", "2/3", 0.25]], "relaxed_in": "r²SCAN", "starting_structure": "a guess, made by putting other elements into another crystal's structure, and relaxing or resizing it with learned potentials"}, "ground_state": {"method": "r²SCAN", "program": "dft", "energy_above_hull_meV_per_atom": 0, "magnetic_order": "none"}, "notes_on_the_results": {"notes": ["The optical frequencies at Γ are without the shift of the longitudinal modes, which takes none above the highest.", "The zone's boundary is listed only where a wave doubles the cell. The softest mode there has 43% of its kinetic energy on Sb, 31% on Sr and 24% on Zn, and moves the atoms mostly perpendicular to c."]}, "run_times": {"this_property": ["r²SCAN single point (14 atoms, 400 k-points): 29 s on 4 vCPUs (AMD EPYC).", "r²SCAN single point, 29 runs: from 43 s (14 atoms, 400 k-points) to 2.1 min (28 atoms, 200 k-points) on 16 vCPUs (AMD EPYC), summing to 44 min.", "r²SCAN DFPT permittivity and Born charges with their ground state (14 atoms, 98 k-points, 507-point k-mesh for the density and further k-points of its own for the field's response): 3.0 min on 16 vCPUs (AMD EPYC).", "phonopy, phonon spectrum and thermal properties from given force constants (14 atoms): 4 s on 4 vCPUs (Intel Xeon).", "phonopy, phonon density of states from given force constants (14 atoms): 2 s on 4 vCPUs (Intel Xeon).", "phonopy, phonon dispersion from given force constants (14 atoms): 2 s on 4 vCPUs (Intel Xeon).", "Together these used 12 vCPU-hours."]}}